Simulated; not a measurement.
{"formula": "Fr2AuOH", "space_group": "P2_1/m", "property": "effective masses", "method": {"name": "r²SCAN+rVV10 without spin–orbit coupling or phonons, as the bare bands' conductivity masses, averaged over each edge's carriers at 300 K", "program": "The DFT code and BoltzTraP2 26.3.1", "known_error": "In our tests against HSE06 with spin–orbit coupling, r²SCAN's mean masses were 8% off for the electrons of 12 semiconductors and 13% off for the holes of nine, which were mostly too light."}, "notes": ["A carrier's mass is the harmonic mean over directions.", "The distance to the next band is the least at one k-point, among the states within 0.1 eV of the edge.", "Spin–orbit coupling on its heavy atoms can change the masses markedly.", "Coordinates of k are in the reciprocal axes of the conventional cell.", "The remaining notes are on the crystal's structure and ground state.", "Nearly all the compounds of Fr from which the hull is built are copies of like elements' compounds, so a missing competing phase is likelier than usual.", "In our tests on compounds of Rh, Ir, Pd, Pt or Au with oxygen or a halogen, the gap in r²SCAN+rVV10 was typically 30 to 50% narrower than HSE06's, which may itself be too wide."], "structure": {"cell": {"a": 7.129, "b": 4.599, "c": 9.649, "beta": 108.63}, "sites": [["Fr", "2e", 0.1988, 0.25, 0.3865], ["Fr", "2e", 0.2271, 0.25, 0.9589], ["Au", "2e", 0.6593, 0.25, 0.301], ["O", "2e", 0.8001, 0.25, 0.8296], ["H", "2e", 0.657, 0.25, 0.7893]], "relaxed_in": "r²SCAN+rVV10", "starting_structure": "a guess, made by putting other elements into another crystal's structure, with its cell estimated from like compounds, by learned potentials and a fit to DFT's volumes"}, "values": {"electron_mass_mₑ": 0.55, "electron_masses_by_direction_mₑ": {"at 9° from a": 0.32, "along b": 0.58, "at 9° from the normal to the ab plane": 1.6}, "electron_density_of_states_mass_mₑ": 0.93, "effective_density_of_conduction_states_at_300_K_per_cm3": 2.3e+19, "conduction_bottom_at": "near k = (0.48, 0, −0.26)", "distance_to_the_next_conduction_band_eV": 0.35, "hole_mass_mₑ": 1.0, "hole_masses_by_direction_mₑ": {"along b": 0.79, "at 10° from a": 0.82, "at 10° from the normal to the ab plane": 2.0}, "hole_density_of_states_mass_mₑ": 2.0, "effective_density_of_valence_states_at_300_K_per_cm3": 7.1e+19, "valence_top_at": "zone-boundary point k = (0.5, 0.5, −0.5)", "distance_to_the_next_valence_band_eV": 0.0}, "ground_state": {"method": "r²SCAN+rVV10", "program": "dft", "energy_above_hull_meV_per_atom": 35, "magnetic_order": "none"}, "notes_on_the_results": {"notes": ["Two bands meet at the valence top, to within 5 meV."]}, "run_times": {"this_property": ["r²SCAN+rVV10 single point with band energies, 6 runs (10 atoms, 36 k-points): from 19 s (bands at 56 k-points) to 84 s (bands at 320 k-points) on 16 vCPUs (Intel Xeon), summing to 4.9 min.", "r²SCAN+rVV10 single point with band energies (10 atoms, 36 k-points, bands at 1 k-point): 18 s on 4 vCPUs (AMD EPYC).", "BoltzTraP2, band interpolation and Boltzmann transport (10 atoms, 4 bands, 722 irreducible k-points): 25 s on 4 vCPUs (Intel Xeon).", "Together these used 82 vCPU-minutes."]}}